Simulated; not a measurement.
{"material": "amorphous Si₅₆Y₄₄ oxide", "family": "silicate, aluminate and oxynitride glasses", "design": {"Al": 0, "Mg": 0, "Sr": 0, "La": 0, "Y": 44, "Sc": 0, "Ta": 0, "Ti": 0, "nitrogen": 0}, "nominal_atomic_percent": {"Si": 20.14, "Y": 15.83, "O": 64.03}, "method": "One small cell of this glass, which a learned potential quenched from the melt. r²SCAN in the DFT code relaxed the atoms without spin, in a cell whose volume the potential had set, and HSE06 was run on the result. A gap lies between a cell's highest filled and lowest empty levels at Γ, so tail and defect states count. The formation energy is from the elements' crystals and O₂ and N₂ molecules, with no correction. The quench is many orders of magnitude faster than any real melt's, and the glass has no hydrogen or pores, so a deposited film may be denser or lighter. This composition may crystallise or unmix when it is really melted.", "check_against_measurements": "None of these values has been checked against measurements.", "atoms_in_the_cell": {"O": 50, "Si": 16, "Y": 12}, "shows_crystalline_order": false, "formation_energy_ev_per_atom": -3.294, "r2scan_gap_ev": 4.862, "hse06_gap_ev": 5.925, "relaxation": {"converged": true, "steps": 7, "energy_change_ev": -0.097, "largest_force_left_ev_per_angstrom": 0.028}, "structure_from_the_learned_potential": {"cubic_cell_side_angstrom": 10.219, "positions_angstrom": {"O": [[7.64, 0.416, 5.124], [8.037, 1.853, 0.474], [3.105, 2.765, 4.946], [9.937, 5.629, 8.324], [4.381, 1.971, 9.122], [3.396, 4.901, 1.122], [2.442, 9.62, 2.466], [4.401, 6.486, 8.219], [0.343, 6.465, 6.264], [2.541, 4.255, 8.443], [0.946, 1.451, 2.03], [7.894, 0.308, 2.597], [5.754, 0.568, 0.88], [9.696, 8.808, 5.387], [0.845, 1.026, 5.119], [0.743, 2.67, 9.601], [7.737, 9.332, 0.293], [1.435, 7.971, 4.08], [5.472, 10.014, 3.652], [2.11, 8.932, 7.806], [6.445, 9.87, 7.575], [5.579, 6.16, 0.613], [8.472, 4.533, 0.09], [0.058, 4.295, 5.111], [9.347, 4.004, 2.647], [9.519, 6.478, 3.874], [3.881, 7.065, 2.572], [0.175, 3.503, 7.326], [0.628, 5.633, 0.502], [3.403, 1.775, 1.367], [10.109, 8.739, 1.515], [2.298, 7.581, 10.006], [8.244, 4.799, 6.447], [8.673, 7.107, 10.202], [5.568, 3.181, 0.75], [3.267, 0.239, 5.611], [8.542, 1.234, 7.385], [4.279, 9.217, 9.241], [4.859, 7.92, 5.897], [5.922, 1.879, 6.408], [7.067, 6.733, 7.864], [9.877, 9.144, 8.995], [5.457, 4.864, 2.981], [2.076, 1.781, 7.291], [3.032, 6.029, 6.142], [6.624, 4.1, 8.337], [6.516, 2.311, 3.535], [2.056, 0.066, 10.147], [5.628, 5.28, 6.196], [1.395, 5.159, 2.991]], "Si": [[2.218, 0.619, 1.45], [2.667, 9.0, 9.35], [7.376, 0.516, 1.034], [6.944, 5.275, 7.266], [9.466, 5.721, 9.904], [7.147, 0.788, 6.651], [10.156, 4.947, 3.661], [6.758, 0.703, 3.784], [2.296, 1.55, 5.585], [1.487, 3.051, 8.215], [4.785, 1.81, 0.454], [9.254, 8.633, 0.145], [4.594, 5.764, 1.891], [4.49, 6.52, 6.546], [0.164, 7.417, 4.928], [9.865, 4.92, 6.581]], "Y": [[8.596, 2.886, 8.853], [1.714, 7.133, 1.9], [7.289, 3.842, 1.91], [0.15, 10.031, 7.113], [4.629, 4.479, 9.376], [1.415, 3.651, 1.361], [6.079, 7.875, 9.315], [0.054, 10.071, 3.389], [3.827, 8.759, 4.153], [1.941, 6.469, 8.012], [5.105, 3.462, 4.805], [4.405, 0.43, 7.515]]}}, "structure_relaxed_by_dft": {"cubic_cell_side_angstrom": 10.219, "positions_angstrom": {"O": [[7.683, 0.434, 5.126], [8.016, 1.9, 0.489], [3.077, 2.808, 4.968], [9.887, 5.596, 8.326], [4.382, 1.957, 9.129], [3.372, 4.927, 1.132], [2.413, 9.651, 2.503], [4.423, 6.475, 8.235], [0.342, 6.442, 6.26], [2.518, 4.231, 8.504], [0.947, 1.467, 1.996], [7.909, 0.319, 2.589], [5.766, 0.576, 0.897], [9.728, 8.791, 5.407], [0.849, 1.028, 5.115], [0.68, 2.638, 9.558], [7.769, 9.381, 0.261], [1.459, 7.955, 4.091], [5.496, 10.072, 3.686], [2.131, 8.945, 7.809], [6.451, 9.853, 7.552], [5.593, 6.134, 0.629], [8.416, 4.562, 0.078], [10.213, 4.274, 5.079], [9.377, 4.017, 2.592], [9.556, 6.48, 3.853], [3.906, 7.075, 2.589], [0.197, 3.52, 7.291], [0.59, 5.644, 0.499], [3.414, 1.767, 1.377], [10.129, 8.721, 1.502], [2.317, 7.568, 10.006], [8.215, 4.751, 6.461], [8.649, 7.126, 10.196], [5.545, 3.191, 0.763], [3.281, 0.263, 5.592], [8.527, 1.229, 7.415], [4.305, 9.179, 9.234], [4.799, 7.927, 5.924], [5.918, 1.866, 6.382], [7.103, 6.74, 7.833], [9.895, 9.118, 8.986], [5.45, 4.865, 2.995], [2.065, 1.77, 7.296], [2.99, 6.005, 6.196], [6.58, 4.112, 8.325], [6.56, 2.341, 3.542], [2.099, 0.04, 10.157], [5.605, 5.298, 6.179], [1.428, 5.131, 3.01]], "Si": [[2.223, 0.628, 1.445], [2.693, 8.981, 9.349], [7.386, 0.538, 1.031], [6.909, 5.283, 7.257], [9.429, 5.733, 9.891], [7.148, 0.786, 6.644], [10.169, 4.939, 3.638], [6.8, 0.733, 3.79], [2.301, 1.558, 5.581], [1.468, 3.042, 8.206], [4.79, 1.807, 0.462], [9.265, 8.637, 0.138], [4.594, 5.764, 1.903], [4.453, 6.517, 6.565], [0.181, 7.404, 4.929], [9.838, 4.91, 6.556]], "Y": [[8.585, 2.917, 8.84], [1.73, 7.104, 1.903], [7.28, 3.856, 1.904], [0.163, 10.038, 7.124], [4.613, 4.461, 9.392], [1.384, 3.668, 1.343], [6.109, 7.849, 9.305], [0.136, 10.042, 3.391], [3.857, 8.792, 4.155], [1.915, 6.442, 8.042], [5.096, 3.455, 4.805], [4.407, 0.397, 7.507]]}}, "run_times": ["a learned potential's quench at 7 K/ps in LAMMPS, 4 melts to a run, 4 runs (403 atoms): 3,274 to 4,051 s each on 4 vCPUs (AMD EPYC).", "a learned potential's quench of 6 small cells in LAMMPS (78 atoms): 180 s on 4 vCPUs (AMD EPYC).", "r²SCAN relaxation, 6 runs (78 to 83 atoms): 26 to 98 s each on 16 vCPUs (Intel Xeon).", "r²SCAN single point, 6 runs (78 to 83 atoms): 7 to 13 s each on 16 vCPUs (Intel Xeon).", "HSE06 single point, 6 runs (78 to 83 atoms): 17 to 42 s each on 16 vCPUs (Intel Xeon)."]}